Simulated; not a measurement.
{"subject": "Segregation of S to the Σ11 (113)[1-10] symmetric tilt boundary of Ir (fcc)", "series": ["Guests at the Σ11 (113)[1-10] symmetric tilt boundary of Ir (fcc), in which the guest changes", "S at the grain boundaries of Ir (fcc), in which the boundary changes", "S at the Σ11 (113)[1-10] symmetric tilt boundary of fcc metals, in which the host changes"], "method": "Plane-wave PAW r²SCAN, at a cutoff of 570 eV, with no spin–orbit coupling, zero-point energy or entropy. The periodic cell has 154 sites and one guest for every 0.86 nm² of the boundary, 9.0 Å from its images. Its size is fixed, and its second boundary, whose atoms are held, is 12.9 Å away. The learned potential PET-MAD proposed forms at the boundary from 46 starts. r²SCAN relaxed 6 of those forms, mostly the likeliest to be lowest. The perfect crystal, in a cell of 108 sites, was searched likewise. The starts had the guest both on sites and in holes, and an atom that it replaces goes to the perfect crystal. A guest beside a vacancy wasn't tried, and a large one may lie lower there. Relaxations ran to 0.015 eV/Å, looser than the program's default, on 4 k-points with a Gaussian smearing of 0.25 eV. Each energy is a single point on 28 k-points, at a smearing of 0.15 eV, with a search for lower electronic states, extrapolated to no smearing. In those the program solves a few k-points and interpolates to the rest, which isn't its default, and the search's trials take a coarser mesh. The other cells' meshes are about as dense. The other methods are such single points on r²SCAN's lowest structures, scaled to their own volume of Ir: PBEsol (330 eV, lengths × 0.9959) and RPBE (330 eV, lengths × 1.011). Neighbours are an element's atoms up to 1.25 times as far as its nearest. A segregation energy is a form's energy less that of the guest's lowest form in the perfect crystal, so a negative one means that the boundary binds it. Whether the guest would dissolve or precipitate isn't tested.", "known_errors": "In our tests on 14 cases in metals, twice the area moved the lowest segregation energy by 0.04 eV on average (6% of the mean size, and at most 0.20 eV), and the change in the work of separation by 0.05 eV on average (5% of the mean size, and at most 0.39 eV). Harder searches on other potentials found a form over 0.05 eV lower, in the bulk or at the boundary, in none of 40 random cases, and on the faces in 1 of 40.", "lab_check": "This sort missed its lab check, of segregation energies in metals. Differences between guests' enthalpies in one metal were off by 0.43 eV, or 139% of their measured size. The median of three of our higher-energy boundaries stood for a polycrystal. Ours is the lowest site's energy at 0 K, while a measurement is made hot, and averages over many sites.", "clean_boundary": {"method": "r²SCAN", "crystal": "fcc", "sigma": 11, "disorientation_deg": 50.48, "energy_J_m2": 0.605, "excess_volume_A": 0.13, "work_of_separation_J_m2": 5.66, "roomiest_hole_radius_A": 2.08, "roomiest_hole_radius_in_the_bulk_A": 1.92, "repeat_in_coincidence_cells": 1, "found_by": "A search of 2,755 trials on interatomic potentials, ranked by the learned PET-MAD, varied the grains' slide, the boundary's number of atoms and its repeat, at the crystal's composition. r²SCAN relaxed the lowest candidates, and this is the lowest of those that ended soundly, or the simplest that ties with it."}, "in_the_perfect_crystal": [{"form": "in place of Ir", "r²SCAN": {"site_without_the_guest": {"neighbours": "12 Ir at a mean 2.72 Å", "Voronoi_volume_A3": 14.2}, "guest_off_that_site_A": 0.62, "guest_to_neighbours_A": {"Ir": [2.34, 2.34, 2.34, 2.35, 2.83, 2.83, 2.83, 2.83]}, "guest_Voronoi_volume_A3": 14.2, "largest_move_of_the_host_A": 0.05, "guest_Bader_charge_e": -0.19}}], "at_the_boundary": [{"form": "in place of Ir, 1.1 Å from the plane", "such_places_per_nm2": 16.32, "r²SCAN": {"site_without_the_guest": {"neighbours": "11 Ir at a mean 2.70 Å", "Voronoi_volume_A3": 14.6}, "guest_off_that_site_A": 0.62, "guest_to_neighbours_A": {"Ir": [2.31, 2.36, 2.37, 2.37, 2.8, 2.83]}, "guest_Voronoi_volume_A3": 14.8, "largest_move_of_the_host_A": 0.13, "guest_Bader_charge_e": -0.24, "segregation_energy_eV": -0.9}}, {"form": "in place of Ir, 1.6 Å from the plane", "such_places_per_nm2": 16.32, "r²SCAN": {"site_without_the_guest": {"neighbours": "12 Ir at a mean 2.72 Å", "Voronoi_volume_A3": 14.3}, "guest_off_that_site_A": 0.74, "guest_to_neighbours_A": {"Ir": [2.31, 2.31, 2.31, 2.32, 2.74, 2.87, 2.88]}, "guest_Voronoi_volume_A3": 14.4, "largest_move_of_the_host_A": 0.08, "guest_Bader_charge_e": -0.23, "segregation_energy_eV": -0.49}}, {"form": "in place of Ir, on the plane (the roomiest site)", "such_places_per_nm2": 8.16, "r²SCAN": {"site_without_the_guest": {"neighbours": "12 Ir at a mean 2.75 Å", "Voronoi_volume_A3": 15.0}, "guest_off_that_site_A": 0.71, "guest_to_neighbours_A": {"Ir": [2.31, 2.34, 2.35, 2.57, 2.68]}, "guest_Voronoi_volume_A3": 15.3, "largest_move_of_the_host_A": 0.09, "guest_Bader_charge_e": -0.2, "segregation_energy_eV": -0.48}}, {"form": "in place of Ir, 3.8 Å from the plane (the tightest site)", "such_places_per_nm2": 16.32, "r²SCAN": {"site_without_the_guest": {"neighbours": "12 Ir at a mean 2.71 Å", "Voronoi_volume_A3": 14.1}, "guest_off_that_site_A": 0.6, "guest_to_neighbours_A": {"Ir": [2.33, 2.34, 2.35, 2.39, 2.77, 2.79, 2.83, 2.89]}, "guest_Voronoi_volume_A3": 14.1, "largest_move_of_the_host_A": 0.06, "guest_Bader_charge_e": -0.2, "segregation_energy_eV": -0.01}}, {"form": "interstitial, on the plane", "such_places_per_nm2": 8.16, "r²SCAN": {"nearest_site_of_the_clean_cell_A": 2.03, "guest_to_neighbours_A": {"Ir": [2.21, 2.21, 2.23, 2.23, 2.23, 2.23, 2.69, 2.71]}, "guest_Voronoi_volume_A3": 10.3, "largest_move_of_the_host_A": 0.18, "guest_Bader_charge_e": -0.31, "segregation_energy_eV": 0.5}}, {"form": "interstitial, on the plane", "such_places_per_nm2": 8.16, "r²SCAN": {"nearest_site_of_the_clean_cell_A": 1.56, "guest_to_neighbours_A": {"Ir": [2.11, 2.16, 2.16, 2.16, 2.16]}, "guest_Voronoi_volume_A3": 11.8, "largest_move_of_the_host_A": 0.55, "guest_Bader_charge_e": -0.2, "segregation_energy_eV": 0.96}}], "lowest_form": {"segregation_energy_eV": {"r²SCAN": -0.9, "PBEsol": -0.88, "RPBE": -0.8}, "agreement": "The methods agree on the sign. In r²SCAN, PBEsol and RPBE the boundary binds the guest. They span 0.10 eV, or 11% of the largest."}, "cohesion": {"method": "The cell is parted at the weakest cut that was found for the clean boundary (others may be as weak) by 13 Å of vacuum, with a dipole correction, and relaxed. The change in the work of separation is the guest's energy on the faces less that in its lowest form at the boundary (Rice and Wang's measure), so a positive one strengthens it and a negative one embrittles it. This is ideal brittle parting, with no plasticity, and it matters only as far as the guest gathers there. r²SCAN relaxed 4 of the potential's forms on the faces.", "lab_check": "This sort passed its lab check, of the sign of a guest's effect on cohesion in metals. Most of those measurements are loose, and the size of the change is unchecked.", "with_the_guest_in_its_lowest_form_on_or_just_under_either_face": {"form": "added, 1.4 Å beyond the outermost plane of a face", "r²SCAN": {"guest_to_neighbours_A": {"Ir": [2.27, 2.27, 2.37]}, "largest_move_of_the_host_A": 0.1, "guest_Bader_charge_e": -0.28, "change_in_work_function_eV": 0.01, "segregation_energy_eV": -5.0}, "change_in_work_of_separation_eV_per_guest": {"r²SCAN": -4.09, "PBEsol": -3.93, "RPBE": -3.83}, "at_this_coverage": {"r²SCAN": {"J_m2": -0.76, "percent_of_the_clean_work": -13.5}}, "agreement": "The methods agree on the sign. In r²SCAN, PBEsol and RPBE it lowers the work of separation of the boundary. They span 0.26 eV, or 6% of the largest."}, "with_the_guest_left_where_that_cut_finds_it": {"form": "0.9 Å beyond the outermost plane of a face, with one Ir site left empty 2.9 Å away", "r²SCAN": {"site_without_the_guest": {"neighbours": "7 Ir at a mean 2.64 Å"}, "guest_off_that_site_A": 2.9, "guest_to_neighbours_A": {"Ir": [2.39, 2.39, 2.43, 2.43]}, "largest_move_of_the_host_A": 0.12, "guest_Bader_charge_e": -0.35, "change_in_work_function_eV": -0.16, "segregation_energy_eV": -4.97}, "change_in_work_of_separation_eV_per_guest": {"r²SCAN": -4.07, "PBEsol": -3.89, "RPBE": -3.79}, "at_this_coverage": {"r²SCAN": {"J_m2": -0.76, "percent_of_the_clean_work": -13.4}}, "agreement": "The methods agree on the sign. In r²SCAN, PBEsol and RPBE it lowers the work of this parting, which isn't the easiest. They span 0.28 eV, or 7% of the largest."}}, "structure": {"about": "The lowest form at the boundary, relaxed in r²SCAN, in Å, from the guest outwards. The boundary is normal to z.", "cell": [[9.516, -4.509, 0.0], [0.0, 9.017, 0.0], [0.0, 0.0, 25.764]], "atoms": "S 0.00 0.00 0.00; Ir 0.01 2.02 1.11; Ir 0.01 -0.62 2.28; Ir -1.38 1.46 -1.26; Ir 1.40 1.45 -1.26; Ir -2.73 -0.61 -0.20; Ir 2.76 -0.61 -0.20; Ir -1.35 -1.02 -2.49; Ir 1.38 -1.02 -2.49; Ir -1.37 -2.66 1.09; Ir 1.40 -2.65 1.09; Ir 0.01 -3.03 -1.25; Ir -2.72 1.90 1.10; Ir 2.75 1.90 1.10; Ir -2.69 -0.59 2.37; Ir 2.72 -0.59 2.37; Ir 0.01 1.05 -3.59; Ir -1.35 1.46 3.44; Ir 1.38 1.46 3.44; Ir -1.36 3.95 -0.20; Ir -2.68 -3.03 -1.26; Ir 2.71 -3.03 -1.26; Ir 0.01 3.51 -2.47; Ir -4.07 1.47 -1.26; Ir 4.09 1.47 -1.26; Ir 0.01 -3.04 3.41; Ir -2.70 1.06 -3.60; Ir 2.73 1.06 -3.60; Ir -1.36 3.93 2.40; Ir -4.07 -0.99 -2.48; Ir 4.10 -0.99 -2.48; Ir -1.34 -1.00 4.64; Ir 1.37 -1.00 4.64; Ir 0.01 -1.41 -4.77; Ir 4.10 -2.62 1.09; Ir -2.71 3.52 -2.48; Ir -1.34 -3.45 -3.61; Ir 1.37 -3.45 -3.60; Ir 1.39 -5.07 -0.20; Ir -2.71 -3.04 3.45; Ir 2.74 -3.04 3.45; Ir -4.07 1.46 3.43; Ir 4.09 1.46 3.43; Ir -4.07 3.94 -0.21; Ir -2.71 -1.40 -4.78; Ir 2.73 -1.41 -4.78; Ir 1.39 -5.09 2.40; Ir 0.01 3.51 4.65; Ir -1.35 3.10 -4.78; Ir 1.37 3.10 -4.78; Ir 0.01 1.06 5.78; Ir -1.34 0.64 -5.93; Ir 1.37 0.64 -5.93; Ir -4.06 3.93 2.38; Ir -4.07 -1.00 4.65; Ir 4.09 -1.00 4.65; Ir -2.71 3.51 4.65; Ir 4.09 -3.45 -3.61; Ir -2.70 1.06 5.78; Ir 2.73 1.06 5.78; Ir 4.09 -5.08 -0.21; Ir 2.73 -5.50 -2.47; Ir -1.35 -3.45 5.79; Ir 1.37 -3.45 5.78; Ir 4.09 -5.09 2.38; Ir -4.07 3.11 -4.78; Ir 0.01 -3.87 -5.93; Ir 0.01 -1.40 6.95; Ir -4.06 0.65 -5.93; Ir 4.09 0.65 -5.93; Ir -1.35 -1.82 -7.10; Ir 1.37 -1.82 -7.10; Ir -2.70 -1.40 6.95; Ir 2.73 -3.87 -5.93; Ir 0.01 2.69 -7.10; Ir 2.73 -1.40 6.95; Ir -4.07 6.40 1.09; Ir 2.73 -5.51 4.65; Ir -1.35 3.10 6.95; Ir 1.37 3.10 6.96; Ir -4.06 5.57 -3.61; Ir 4.09 -3.45 5.79; Ir -2.71 2.69 -7.10; Ir 2.73 2.69 -7.10; Ir 0.01 0.24 -8.24; Ir -1.35 0.65 8.10; Ir 1.37 0.65 8.10; Ir -2.70 5.15 -5.93; Ir -4.06 -1.82 -7.09; Ir 4.08 -1.82 -7.09; Ir 4.09 -5.91 -4.78; Ir -4.07 3.10 6.95; Ir -2.71 0.24 -8.24; Ir 2.73 0.24 -8.24; Ir 0.01 -3.86 8.11; Ir -4.06 5.57 5.79; Ir -4.06 0.64 8.10; Ir 4.09 0.64 8.10; Ir 1.37 -4.27 -8.24; Ir 2.73 -3.86 8.11; Ir -1.34 -1.82 9.28; Ir 1.37 -1.82 9.28; Ir -1.35 4.75 -8.24; Ir 0.01 2.69 9.28; Ir 0.01 -2.22 -9.45; Ir -1.35 2.29 -9.45; Ir 1.38 2.29 -9.45; Ir -2.71 5.15 8.11; Ir 4.09 -5.91 6.96; Ir -2.71 2.69 9.28; Ir 2.73 2.69 9.28; Ir -2.71 -2.22 -9.45; Ir 2.74 -2.22 -9.45; Ir 4.09 -4.27 -8.24; Ir -4.06 -1.82 9.27; Ir 4.09 -1.82 9.27; Ir -4.07 4.75 -8.24; Ir 0.01 0.24 10.41; Ir -4.07 2.29 -9.45; Ir 4.09 2.29 -9.45; Ir -1.35 -0.18 -10.50; Ir 1.37 -0.18 -10.50; Ir -2.71 0.24 10.41; Ir 2.73 0.24 10.41; Ir -4.07 -0.18 -10.50; Ir 4.09 -0.18 -10.50; Ir 1.37 -4.27 10.41; Ir 0.01 4.33 -10.50; Ir -1.35 4.75 10.41; Ir -2.71 4.33 -10.50; Ir 2.73 -4.69 -10.50; Ir 0.01 -2.22 11.63; Ir -1.35 2.29 11.63; Ir 1.37 2.29 11.63; Ir 0.01 1.85 -11.79; Ir 4.09 -4.27 10.41; Ir -2.70 -2.22 11.63; Ir -4.06 4.75 10.41; Ir 2.73 -2.22 11.63; Ir -1.35 -2.66 -11.79; Ir 1.37 -2.66 -11.79; Ir -2.71 1.85 -11.79; Ir 2.73 1.85 -11.79; Ir -4.06 2.29 11.63; Ir 4.09 2.29 11.63; Ir -1.35 -0.18 12.68; Ir 1.37 -0.18 12.68; Ir 4.09 -2.66 -11.79; Ir -4.07 -0.18 12.68; Ir 4.09 -0.18 12.68; Ir 0.01 4.33 12.68; Ir -2.71 4.33 12.68; Ir 2.73 -4.69 12.68; Ir -4.07 6.36 -11.79"}, "run_times": ["relaxations with the learned potential PET-MAD, which propose the guest's sites, 3 runs (108 to 154 atoms): 92 to 364 s each on 16 vCPUs (AMD EPYC).", "r²SCAN relaxation, 4 runs (108 to 109 atoms): 135 to 284 s each on 8 vCPUs (AMD EPYC).", "r²SCAN single point, with a search for lower electronic states, in the DFT code (108 atoms): 302 s on 16 vCPUs (AMD EPYC).", "r²SCAN single point, with a search for lower electronic states, in the DFT code, 2 runs (108 to 154 atoms): 52 to 69 s each on one H100.", "PBEsol stresses of the perfect crystal, for its lattice, in the DFT code (1 atoms): 5 s on 16 vCPUs (AMD EPYC).", "PBEsol single point, with a search for lower electronic states, in the DFT code, 2 runs (108 atoms): 139 to 240 s each on 8 vCPUs (AMD EPYC).", "RPBE stresses of the perfect crystal, for its lattice, in the DFT code (1 atoms): 5 s on 16 vCPUs (AMD EPYC).", "RPBE single point, with a search for lower electronic states, in the DFT code, 2 runs (108 atoms): 145 to 187 s each on 8 vCPUs (AMD EPYC).", "r²SCAN relaxation (154 atoms): 15 s on one H100.", "r²SCAN relaxation, 8 runs (154 to 155 atoms): 246 to 454 s each on 16 vCPUs (AMD EPYC).", "r²SCAN single point, with a search for lower electronic states, in the DFT code, 9 runs (154 to 155 atoms): 68 to 114 s each on one H200.", "PBEsol single point, with a search for lower electronic states, in the DFT code, 2 runs (154 atoms): 601 to 652 s each on 16 vCPUs (AMD EPYC).", "RPBE single point, with a search for lower electronic states, in the DFT code, 2 runs (154 atoms): 763 to 777 s each on 16 vCPUs (AMD EPYC).", "r²SCAN relaxation, 6 runs (154 to 155 atoms): 14 to 24 s each on one H200.", "PBEsol single point, with a search for lower electronic states, in the DFT code, 3 runs (154 to 155 atoms): 32 to 40 s each on one H200.", "RPBE single point, with a search for lower electronic states, in the DFT code, 3 runs (154 to 155 atoms): 35 to 41 s each on one H200."]}